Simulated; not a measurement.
{"title": "Ordered monolayers of R–SO₃H (R = phenyl) on bare monoclinic HfO₂(-111)", "method": "Plane-wave PAW DFT in VASP 6.6.1, at 0 K with no vibrations. rev-vdW-DF2 relaxed the structures, and r²SCAN+rVV10, optB88-vdW and BEEF-vdW are single points on those. The three vdW-DFs use VASP's recommended PAW datasets at 500 eV, and r²SCAN+rVV10 harder ones at 600 eV. The single points have real-space projectors, a dipole correction and on a metal a finer mesh of k-points than the relaxations. Smearing is Gaussian, of 0.15 eV on a metal and otherwise 0.03, and energies are extrapolated to none. At each density, rigid molecules with extended chains were packed from random starts, the learned potential PET-MAD-S with D3 relaxed and varied the best of those, and DFT relaxed the lowest few. The free molecule is the lowest of up to four conformers, with its chain extended. A second search on the potential began from the lowest arrangements of the heads and their protons that it had found with ethyl tails.", "known_errors": "This kind of calculation missed our marks against measured monolayers, each of which was compared at its measured density, or else at the one with the lowest energy per molecule. For 33 layers the change of work function was off by 0.5 to 0.6 eV (69 to 87%, by the functional), mostly too negative, which is about as poor as guessing one value. Only 8 of those were measured from a clean face, and there rev-vdW-DF2 was off by 0.4 eV (56%). The tilts of 22 were off by 23° (109%), mostly too large. The thicknesses of 13 were off by 18%, and the densities of 18 by 19%, both mostly too small. The energies are unchecked. A second, harder search of 55 random layers found a packing over 0.1 eV lower for 3 of them, by up to 0.3 eV (16%). It moved their changes of work function, which depend strongly on the packing, by about 0.14 eV (12%) on average, and by up to 1.6 eV. Finer k-points moved 16 layers' energies by at most 0.02 eV (0.3% on average). The layer is a perfect crystal with at most three molecules in its cell, on a flat face. So small a cell can space the heads unevenly, which overstates a layer's crowding. A real layer has disordered chains, domains and pinholes, and may rebuild the face, as thiolates do on Cu, Ag and Au by binding adatoms. The search started from the stated form of the head, with acidic protons free to move, so another form may be lower. No barrier to forming the layer, or to its falling apart, was calculated. The energies leave out the entropy that a gas loses on binding, and any solvent, so they don't by themselves say which density forms. ", "face": {"name": "bare monoclinic HfO₂(-111)", "made": "The slab was cut from the bulk crystal, with 3 trilayers, of which the lowest is held. Its back is bare and relaxed. It keeps the lattice constants of r²SCAN+rVV10, and was relaxed again in each layer's own cell."}, "molecule": {"formula": "C₆H₆O₃S", "smiles": "OS(=O)(=O)c1ccccc1", "R": "phenyl"}, "equation": "R–SO₃H → RSO₃* + H*", "notation": "* marks what is on the face, and a negative energy is downhill from the clean face and the gas. The H* is on one of the face's anions. A tilt is from the face's normal, and the thickness runs from the clean face's highest atom to each molecule's highest, both other than H, and is averaged over the cell's molecules. The change of work function is that of the vacuum level over the face, against that under the slab. It leaves out band bending.", "layers": [{"molecules_per_nm²": 4.58, "area_per_molecule_Å²": 21.8, "molecules_in_the_cell": 2, "k_points": "3×3", "energy_of_the_equation_per_molecule_eV": {"rev-vdW-DF2": -2.55, "r²SCAN+rVV10": -2.88, "optB88-vdW": -2.83, "BEEF-vdW": -1.94}, "energy_per_area_in_rev-vdW-DF2_eV_per_nm²": -11.7, "change_of_work_function_eV": {"rev-vdW-DF2": -1.64, "r²SCAN+rVV10": -1.59, "optB88-vdW": -1.64, "BEEF-vdW": -1.51}, "tilt_of_each_tail_degrees": [34, 9], "thickness_Å": 6.1, "each_molecule's_bonds_to_the_face_Å": ["O–Hf 2.18", "O–Hf 2.18, O–Hf 2.24"], "packings_relaxed_with_the_potential": 472, "DFT's_other_packings_above_it_eV_per_molecule": [0.1]}, {"molecules_per_nm²": 2.29, "area_per_molecule_Å²": 43.7, "molecules_in_the_cell": 1, "k_points": "3×3", "energy_of_the_equation_per_molecule_eV": {"rev-vdW-DF2": -3.48, "r²SCAN+rVV10": -3.87, "optB88-vdW": -3.76, "BEEF-vdW": -2.93}, "energy_per_area_in_rev-vdW-DF2_eV_per_nm²": -8.0, "change_of_work_function_eV": {"rev-vdW-DF2": -0.46, "r²SCAN+rVV10": -0.42, "optB88-vdW": -0.46, "BEEF-vdW": -0.38}, "tilt_of_each_tail_degrees": [66], "thickness_Å": 3.5, "each_molecule's_bonds_to_the_face_Å": ["O–Hf 2.19, O–Hf 2.24"], "packings_relaxed_with_the_potential": 203, "DFT's_other_packings_above_it_eV_per_molecule": [0.12, 0.2]}], "between_the_densities": {"molecules_per_nm²_with_the_lowest_energy_per_molecule": {"rev-vdW-DF2": 2.29, "r²SCAN+rVV10": 2.29, "optB88-vdW": 2.29, "BEEF-vdW": 2.29}, "one_density_is_within_0.05_eV_of_the_lowest_in_every_method": true, "energy_of_each_added_molecule_eV": {"from 2.29 to 4.58 per nm²": {"rev-vdW-DF2": -1.6, "r²SCAN+rVV10": -1.9, "optB88-vdW": -1.9, "BEEF-vdW": -0.9}}, "note": "An added molecule's energy is a small difference between two layers, which magnifies their errors several times."}, "structure_of_one_layer": {"molecules_per_nm²": 4.58, "cell_Å": [[6.265, 3.678, 0.0], [-5.605, 3.678, 0.0], [0.0, 0.0, 36.0]], "atoms_Å": ["O -3.95 3.17 1.00 held", "O 4.99 4.09 1.45 held", "O -1.22 4.18 1.55 held", "Hf -2.43 2.31 1.90 held", "O 2.56 4.31 1.95 held", "Hf 3.79 2.56 2.16 held", "Hf 0.65 3.77 2.45 held", "O 1.77 1.99 2.14 held", "Hf -5.03 3.99 2.42 held", "O 0.22 5.78 2.94 held", "O -0.57 2.21 3.15 held", "O -3.36 3.06 3.49 held", "O 3.72 2.88 4.13", "O 1.03 3.83 4.51", "O 0.24 0.28 4.73", "Hf -0.12 5.71 5.05", "O -1.38 4.10 5.27", "Hf -0.28 2.25 5.31", "Hf -3.34 3.49 5.49", "O -2.23 1.68 5.51", "Hf 2.78 3.78 5.74", "O 1.79 1.81 6.09", "O 1.62 5.60 6.26", "O 4.51 2.95 6.59", "O -0.31 2.58 7.35", "O -3.02 3.44 7.68", "O 2.48 3.73 7.85", "Hf 1.43 1.67 8.19", "O -5.39 3.76 8.50", "Hf 1.94 5.63 8.45", "Hf 4.47 3.17 8.63", "O -0.01 5.07 8.46", "Hf -1.25 3.57 8.93", "O -2.29 1.56 9.39", "O -2.40 5.35 9.19", "O 0.50 2.68 9.74", "O -1.55 3.86 11.08", "S -1.24 2.97 12.25", "O 0.19 2.87 12.50", "O -1.93 1.69 12.05", "C -1.96 3.71 13.69", "C -1.61 3.14 14.92", "C -2.22 3.61 16.08", "C -3.18 4.62 16.00", "C -3.51 5.18 14.76", "C -2.89 4.74 13.60", "H -0.88 2.33 14.96", "H -1.96 3.17 17.05", "H -3.68 4.98 16.91", "H -4.26 5.97 14.68", "H -3.14 5.17 12.63", "O 0.94 -1.87 10.60", "S 0.19 -0.79 11.33", "O -1.19 -0.68 10.78", "O 0.94 0.44 11.30", "C 0.04 -1.29 13.02", "C 0.98 -2.15 13.57", "C 0.98 -2.35 14.95", "C 0.04 -1.71 15.76", "C -0.91 -0.87 15.18", "C -0.92 -0.65 13.81", "H 1.71 -2.65 12.93", "H 1.73 -3.01 15.39", "H 0.05 -1.87 16.84", "H -1.66 -0.38 15.81", "H -1.65 0.02 13.35", "H 0.70 2.58 10.70", "H -2.26 1.50 10.40"]}, "run_times": ["rev-vdW-DF2 relaxation of a molecule in VASP, with the learned potential PET-MAD-S choosing the steps (16 atoms): 421 s on 32 vCPUs (Intel Xeon).", "single points of a molecule in VASP, in rev-vdW-DF2, optB88-vdW, BEEF-vdW (16 atoms): 269 s on 32 vCPUs (AMD EPYC).", "single points of a molecule in VASP, in r²SCAN+rVV10 (16 atoms): 225 s on 32 vCPUs (AMD EPYC).", "search over packings with the learned potential PET-MAD-S and D3, 6 runs (60 to 68 atoms): 386 to 1,031 s each on 32 vCPUs (AMD EPYC, Intel Xeon).", "rev-vdW-DF2 relaxation in VASP, with the learned potential PET-MAD-S choosing the steps, 5 runs (52 to 68 atoms): 364 to 693 s each on 32 vCPUs (AMD EPYC, Intel Xeon).", "rev-vdW-DF2 relaxation in VASP, with the learned potential PET-MAD-S choosing the steps, 3 runs (36 atoms): 591 to 818 s each on 16 vCPUs (AMD EPYC, Intel Xeon).", "single points in VASP, in rev-vdW-DF2, optB88-vdW, BEEF-vdW, 2 runs (52 to 68 atoms): 300 to 849 s each on 32 vCPUs (AMD EPYC).", "single points in VASP, in r²SCAN+rVV10, 3 runs (36 to 68 atoms): 967 to 1,269 s each on 32 vCPUs (AMD EPYC, Intel Xeon).", "single points in VASP, in rev-vdW-DF2, with spin, 2 runs (52 to 68 atoms): 289 to 434 s each on 32 vCPUs (AMD EPYC).", "single points in VASP, in rev-vdW-DF2, optB88-vdW, BEEF-vdW (36 atoms): 701 s on 16 vCPUs (AMD EPYC).", "search over packings with the learned potential PET-MAD-S and D3, 6 runs (48 to 52 atoms): 211 to 331 s each on 16 vCPUs (AMD EPYC, Intel Xeon)."]}